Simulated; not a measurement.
{"material": "R-3m Sb(0001) on R-3m KHoS₂(10-11)", "family": "metals on semiconductors and insulators", "design": {"substrate": "KHoS2", "film": "Sb", "fit": 1}, "method": "One abrupt interface between two stoichiometric slabs in vacuum, at 0 K, with the film strained to the substrate. Indices are on the axes of each space group's standard setting. Each crystal was relaxed beforehand in r²SCAN+rVV10 in VASP. The learned potential PET-MAD ranked its faces and endings, and with D3 chose the arrangement, and but for magnetic metals and some other magnets set the film's thinning and inner displacements and each slab's far face, which DFT holds as they are. r²SCAN+rVV10 in our DFT code (PAW, 480 eV, dipole correction) relaxed up to 6 Å on each side of the interface, and the same atoms of each slab alone, for up to three pairs of endings. The values are those of the pair with the highest work of separation less the cost of its two cuts, which is the potential's less what the bare slabs gain in DFT. Band edges are those of the unstrained bulk crystals in HSE06, plus any spin–orbit shift from r²SCAN in VASP, lined up by the atoms' potentials in each slab's middle, and followed to the interface along any field there.", "check_against_measurements": {"summary": "The barriers were compared with published measurements on 249 pairs, whatever face was measured and with a pair's two barriers related by its measured gap, and were 0.45 eV off for electrons and 0.53 for holes (root mean square), with the largest misses on wide gaps. Their differences between two substrates under one metal beat predicting none, though for electrons only narrowly without the gaps of over 5 eV, but those between two metals on one substrate didn't: they were 0.44 eV off against 0.38, though 70% of those measured at 0.2 eV or more had the right sign. The works were compared with those of 62 pairs, mostly from liquid drops on ceramics or glass and then raised by 28% (the median by which the solid metals' calculated surface energies exceed their liquids' measured surface tensions), and were 0.76 J/m² too high on average, most of all on nitrides, SiC and diamond, and their differences were worse than predicting none (1.04 against 0.54 J/m²). The dipole is unchecked. Where two metals' barriers were calculated to differ by 0.65 eV or more, the measured difference was typically a third of that, so a ranking of metals is the calculation's, and may not hold in real contacts. The 25 electron barriers that were calculated at 0.6 eV or less, with 1.5 eV or more for holes, were 0.5 eV too low on average. About a fifth of the library was added after this comparison: most of its magnets, ordered alloys and semimetals, every crystal of over 24 atoms, and those with Pr, Nd or a noble gas. Eleven electron barriers with those metals, seven of them Cr's, were then 0.77 eV off, or 0.43 without Cr on BN, which was 2.2 eV too low. Three more were stopped unfinished.", "properties": {"electron barrier": {"bar": "missed, with an error in a change of substrate of 0.63 eV, against a bar of 0.40 and 1.31 for predicting no change", "least_change_taken_as_resolved": "0.65 eV"}, "hole barrier": {"bar": "missed, with an error in a change of substrate of 0.80 eV, against a bar of 0.40 and 1.71 for predicting no change", "least_change_taken_as_resolved": "0.8 eV"}}, "failed": {"a barrier's change between two metals on one substrate": "an error of 0.44 eV, against a bar of 0.40 and 0.38 for predicting no change", "work of separation": "an error in a change of 1.04 J/m², against a bar of 0.45 and 0.54 for predicting no change"}}, "known_limit": "Against measurements of liquid metals on crystals with a gap, this method's works of separation did worse than predicting no change. They are those of ideal, clean faces, and can be many times the measured ones, above all on diamond, SiC and nitrides. Where our DFT code holds a lanthanide's 4f shell in the core, it uses pslibrary's PAW files with an added f projector. That projector was set by agreement with VASP, so a repeat in VASP isn't wholly independent.", "warnings": ["The 4f electrons of Ho are held in the core, as for a trivalent atom, by pslibrary's PAW files with an added f projector that was set by agreement with VASP.", "Nothing tests how far the two crystals would react in time, or whether this interface could be grown. Other faces, endings or oxygen contents can give very different values."], "caution": "Some of these results are doubtful; see the notes after them.", "substrate": {"formula": "KHoS2", "space_group": "R-3m", "lattice_lengths_A": [4.0, 4.0, 21.816], "face": "(10-11)", "cells_in_the_ending": 2, "outer_planes_before_relaxing": "K, S₂ at 0.8 Å, Ho₂ at 1.7 Å, S₂ at 2.6 Å", "on_the_relaxed_bare_face": "each element's outermost atom lies at a depth of 0.0 Å for K, 0.9 Å for S and 2.0 Å for Ho", "hse06_gap_eV": 3.18, "r2scan_rvv10_gap_without_spin_orbit_coupling_eV": 2.65, "spin_orbit_coupling_included": true, "bare_ionisation_energy_eV": 5.03, "bare_electron_affinity_eV": 1.85}, "film": {"formula": "Sb", "space_group": "R-3m", "lattice_lengths_A": [4.33, 4.33, 11.337], "face": "(0001)", "cells_in_the_ending": 1, "outer_planes_before_relaxing": "Sb, Sb at 1.5 Å", "note": "The lattice lengths are the unstrained crystal's, and the bare levels the strained film's.", "bare_work_function_eV": 4.45}, "fit": "7 cells of Sb(0001) on 4 of KHoS₂(10-11), with [10-10] along [01-1-1], in 117.8 Å² and 152 atoms; the film is strained by +3.1% and +0.6% in the plane and −2.4% along its normal", "values": {"electron_barrier_eV": 1.51, "hole_barrier_eV": 1.67, "work_of_separation_J_per_m2": 0.25, "shortest_distance_across_A": 3.24, "interface_dipole_eV": 1.09}, "standard_errors": {}, "definitions": {"electron_barrier_eV": "The substrate's conduction edge less the Fermi level.", "hole_barrier_eV": "The Fermi level less the substrate's valence edge.", "work_of_separation_J_per_m2": "The energy to part the interface into two relaxed slabs, with the film still strained.", "shortest_distance_across_A": "The shortest distance between an atom of the substrate and one of the film.", "interface_dipole_eV": "How far joining raises the film's levels against the substrate's, from where a common vacuum level puts them."}, "search": ["the learned potential PET-MAD, with D3's dispersion, relaxed 32 placings, and has a work of separation of 0.31 J/m² for this one", "KHoS₂(10-11) is made neutral by a partly filled outer plane, and ends, before relaxing and in 2 cells of its face, in K, S₂ at 0.8 Å, Ho₂ at 1.7 Å, S₂ at 2.6 Å", "Sb ends, before relaxing and in one cell of its face, in Sb, Sb at 1.5 Å", "the potential has no spin, and was given Y in place of Ho"], "other_endings": [], "bonding": "shortest distance across 3.24 Å (Sb–K, the film's atom first); contacts within 1.17 times their covalent radii and 0.7 Å of both atoms' shortest: Sb–K 5.9 per nm² at 3.24–3.82 Å, Sb–Ho 0.8 per nm² at 3.80 Å", "structure": {"cell_A": [[-2.0, 7.363, 0.0], [-13.998, -7.363, 0.0], [0.0, 0.0, 50.4]], "symbols": "K S S Ho Ho S S K K S S Ho Ho S S K K S S Ho Ho S S K K S S Ho Ho S S K K S S Ho Ho S S K K S S Ho Ho S S K K S S Ho Ho S S K K S S Ho Ho S S K K S S Ho Ho S S K K S S Ho Ho S S K K S S Ho Ho S S K K S S Ho Ho S S K Sb Sb Sb Sb Sb Sb Sb Sb Sb Sb Sb Sb Sb Sb Sb Sb Sb Sb Sb Sb Sb Sb Sb Sb Sb Sb Sb Sb Sb Sb Sb Sb Sb Sb Sb Sb Sb Sb Sb Sb Sb Sb Sb Sb Sb Sb Sb Sb Sb Sb Sb Sb Sb Sb Sb Sb", "substrate_atoms": 96, "positions_from_the_learned_potential_A": [[-6.02, 4.33, 7.5], [-2.03, -0.92, 8.39], [-5.97, -0.85, 8.34], [-8.01, 0.43, 9.42], [-3.99, 0.5, 9.47], [-6.02, 2.3, 10.15], [-1.98, 2.24, 10.21], [-3.96, 4.56, 10.93], [-6.04, -2.79, 10.9], [-1.99, 6.88, 11.91], [-4.01, -0.48, 11.92], [-6.0, 1.26, 12.74], [-2.0, 1.24, 12.75], [-4.0, 2.88, 13.68], [-8.0, 2.88, 13.68], [-2.0, 5.19, 14.48], [-6.0, 5.19, 14.48], [-6.0, 0.14, 15.28], [-2.0, 0.14, 15.28], [-4.0, 1.78, 16.19], [-8.0, 1.78, 16.19], [-2.0, 3.42, 17.1], [-6.0, 3.42, 17.1], [-6.0, -1.63, 17.9], [-4.0, 5.73, 17.9], [-4.0, 0.69, 18.7], [-8.0, 0.69, 18.7], [-2.0, 2.32, 19.61], [-6.0, 2.32, 19.61], [-8.0, 3.96, 20.52], [-4.0, 3.96, 20.52], [-4.0, -1.09, 21.32], [-2.0, 6.28, 21.32], [-2.0, 1.23, 22.12], [-6.0, 1.23, 22.12], [-7.98, 2.86, 23.06], [-3.99, 2.87, 23.06], [-5.99, 4.58, 23.92], [-2.02, 4.58, 23.94], [-1.96, -0.46, 24.97], [-6.04, -0.51, 24.78], [-7.97, 1.8, 25.6], [-3.98, 1.84, 25.61], [-6.0, 3.58, 26.4], [-1.99, 3.65, 26.47], [-4.05, 4.99, 27.5], [-6.03, -2.45, 27.38], [-4.8, 0.15, 27.99], [-12.02, -3.04, 7.5], [-10.03, -0.92, 8.39], [-13.97, -0.85, 8.34], [-14.01, -6.93, 9.42], [-11.99, 0.5, 9.47], [-12.02, -5.07, 10.15], [-9.98, 2.24, 10.21], [-9.96, -2.81, 10.93], [-14.04, -2.79, 10.9], [-7.99, -0.48, 11.91], [-12.01, -0.48, 11.92], [-12.0, -6.11, 12.74], [-9.99, 1.24, 12.75], [-10.0, -4.49, 13.68], [-14.0, -4.49, 13.68], [-8.0, -2.17, 14.48], [-12.0, -2.17, 14.48], [-14.0, 0.14, 15.28], [-10.0, 0.14, 15.28], [-12.0, 1.78, 16.19], [-14.0, -5.58, 16.19], [-8.0, -3.94, 17.1], [-12.0, -3.94, 17.1], [-14.0, -1.63, 17.9], [-10.0, -1.63, 17.9], [-12.0, 0.69, 18.7], [-14.0, -6.68, 18.7], [-10.0, 2.32, 19.61], [-12.0, -5.04, 19.61], [-14.0, -3.4, 20.52], [-10.0, -3.4, 20.52], [-12.0, -1.09, 21.32], [-8.0, -1.09, 21.32], [-10.0, 1.23, 22.12], [-12.0, -6.13, 22.12], [-14.01, -4.49, 23.07], [-10.0, -4.51, 23.03], [-12.0, -2.78, 23.89], [-8.0, -2.82, 23.89], [-9.93, -0.49, 24.83], [-14.07, -0.46, 24.85], [-14.02, -5.48, 25.62], [-12.02, 1.79, 25.57], [-12.01, -3.77, 26.35], [-8.0, -3.84, 26.36], [-9.96, -2.38, 27.33], [-13.94, -2.29, 27.4], [-11.94, -0.08, 28.0], [-3.61, 2.14, 42.9], [-6.07, 2.85, 41.44], [-4.23, 4.61, 39.15], [-4.69, -2.05, 37.69], [-6.02, 2.85, 35.49], [-4.19, 4.61, 34.02], [-3.53, 2.18, 31.76], [-5.98, 2.87, 30.24], [-7.9, 1.09, 42.9], [-10.36, 1.79, 41.44], [-8.51, 3.55, 39.15], [-8.97, -3.11, 37.69], [-10.31, 1.8, 35.49], [-8.47, 3.56, 34.02], [-7.79, 1.15, 31.77], [-10.23, 1.88, 30.33], [-4.76, -2.07, 42.9], [-7.21, -1.36, 41.44], [-5.37, 0.4, 39.15], [-7.83, 1.1, 37.69], [-7.17, -1.35, 35.49], [-5.34, 0.4, 34.03], [-4.65, -2.02, 31.69], [-7.17, -1.32, 30.25], [-12.18, 0.04, 42.9], [-12.64, -6.62, 41.44], [-10.8, -4.86, 39.15], [-13.26, -4.16, 37.69], [-12.59, -6.61, 35.49], [-10.76, -4.86, 34.02], [-12.08, 0.08, 31.78], [-12.53, -6.57, 30.28], [-9.04, -3.12, 42.9], [-11.5, -2.41, 41.44], [-9.66, -0.65, 39.15], [-12.12, 0.05, 37.69], [-11.45, -2.4, 35.49], [-9.62, -0.64, 34.04], [-8.93, -3.06, 31.8], [-11.42, -2.47, 30.36], [-2.47, 6.35, 42.9], [-2.93, -0.31, 41.44], [-1.09, 1.45, 39.15], [-3.55, 2.15, 37.69], [-2.88, -0.3, 35.49], [-1.06, 1.45, 34.02], [-2.27, 6.3, 31.71], [-2.69, -0.27, 30.37], [-13.33, -4.17, 42.9], [-1.78, 3.9, 41.44], [-13.94, -1.71, 39.15], [-2.4, 6.36, 37.69], [-1.74, 3.91, 35.49], [-13.9, -1.7, 34.04], [-13.29, -4.19, 31.79], [-1.69, 3.84, 30.19]], "relaxed_positions_A": [[-6.02, 4.33, 7.5], [-2.03, -0.92, 8.39], [-5.97, -0.85, 8.34], [-8.01, 0.43, 9.42], [-3.99, 0.5, 9.47], [-6.02, 2.3, 10.15], [-1.98, 2.24, 10.21], [-3.96, 4.56, 10.93], [-6.04, -2.79, 10.9], [-1.99, 6.88, 11.91], [-4.01, -0.48, 11.92], [-6.0, 1.26, 12.74], [-2.0, 1.24, 12.75], [-4.0, 2.88, 13.68], [-8.0, 2.88, 13.68], [-2.0, 5.19, 14.48], [-6.0, 5.19, 14.48], [-6.0, 0.14, 15.28], [-2.0, 0.14, 15.28], [-4.0, 1.78, 16.19], [-8.0, 1.78, 16.19], [-2.0, 3.42, 17.1], [-6.0, 3.42, 17.1], [-6.0, -1.63, 17.9], [-4.0, 5.73, 17.9], [-4.0, 0.69, 18.7], [-8.0, 0.69, 18.7], [-2.0, 2.32, 19.61], [-6.0, 2.32, 19.61], [-8.0, 3.96, 20.52], [-4.0, 3.96, 20.52], [-4.0, -1.09, 21.32], [-2.0, 6.28, 21.32], [-2.0, 1.23, 22.12], [-6.0, 1.23, 22.12], [-7.99, 2.84, 23.03], [-3.99, 2.86, 23.03], [-5.99, 4.56, 23.89], [-2.01, 4.55, 23.91], [-1.96, -0.47, 24.97], [-6.04, -0.52, 24.75], [-7.96, 1.8, 25.56], [-3.99, 1.83, 25.57], [-5.99, 3.58, 26.34], [-1.99, 3.63, 26.39], [-4.04, 4.93, 27.47], [-6.03, -2.46, 27.33], [-4.87, 0.17, 27.97], [-12.02, -3.04, 7.5], [-10.03, -0.92, 8.39], [-13.97, -0.85, 8.34], [-14.01, -6.93, 9.42], [-11.99, 0.5, 9.47], [-12.02, -5.07, 10.15], [-9.98, 2.24, 10.21], [-9.96, -2.81, 10.93], [-14.04, -2.79, 10.9], [-7.99, -0.48, 11.91], [-12.01, -0.48, 11.92], [-12.0, -6.11, 12.74], [-9.99, 1.24, 12.75], [-10.0, -4.49, 13.68], [-14.0, -4.49, 13.68], [-8.0, -2.17, 14.48], [-12.0, -2.17, 14.48], [-14.0, 0.14, 15.28], [-10.0, 0.14, 15.28], [-12.0, 1.78, 16.19], [-14.0, -5.58, 16.19], [-8.0, -3.94, 17.1], [-12.0, -3.94, 17.1], [-14.0, -1.63, 17.9], [-10.0, -1.63, 17.9], [-12.0, 0.69, 18.7], [-14.0, -6.68, 18.7], [-10.0, 2.32, 19.61], [-12.0, -5.04, 19.61], [-14.0, -3.4, 20.52], [-10.0, -3.4, 20.52], [-12.0, -1.09, 21.32], [-8.0, -1.09, 21.32], [-10.0, 1.23, 22.12], [-12.0, -6.13, 22.12], [-14.01, -4.5, 23.04], [-10.0, -4.52, 23.0], [-11.99, -2.81, 23.87], [-8.0, -2.85, 23.87], [-9.93, -0.51, 24.82], [-14.08, -0.47, 24.83], [-14.02, -5.49, 25.57], [-12.01, 1.79, 25.54], [-12.01, -3.79, 26.29], [-7.99, -3.85, 26.31], [-9.97, -2.43, 27.31], [-13.94, -2.35, 27.36], [-11.95, -0.1, 27.96], [-3.62, 2.15, 42.9], [-6.08, 2.86, 41.43], [-4.23, 4.62, 39.15], [-4.7, -2.04, 37.69], [-6.03, 2.87, 35.48], [-4.21, 4.6, 34.0], [-3.53, 2.17, 31.76], [-5.97, 2.87, 30.21], [-7.9, 1.1, 42.9], [-10.36, 1.81, 41.43], [-8.52, 3.57, 39.15], [-8.98, -3.09, 37.69], [-10.31, 1.81, 35.48], [-8.48, 3.55, 34.0], [-7.78, 1.14, 31.76], [-10.22, 1.87, 30.31], [-4.76, -2.06, 42.9], [-7.22, -1.35, 41.43], [-5.38, 0.41, 39.15], [-7.84, 1.11, 37.69], [-7.17, -1.34, 35.48], [-5.34, 0.41, 34.01], [-4.66, -2.02, 31.68], [-7.2, -1.34, 30.23], [-12.19, 0.05, 42.9], [-12.65, -6.61, 41.43], [-10.8, -4.85, 39.15], [-13.27, -4.15, 37.69], [-12.6, -6.6, 35.48], [-10.77, -4.87, 34.0], [-12.08, 0.07, 31.77], [-12.55, -6.58, 30.28], [-9.05, -3.11, 42.9], [-11.5, -2.4, 41.43], [-9.66, -0.64, 39.15], [-12.12, 0.06, 37.69], [-11.46, -2.39, 35.48], [-9.62, -0.64, 34.02], [-8.95, -3.08, 31.81], [-11.42, -2.5, 30.33], [-2.48, 6.36, 42.9], [-2.93, -0.3, 41.43], [-1.09, 1.46, 39.15], [-3.55, 2.17, 37.69], [-2.89, -0.29, 35.48], [-1.06, 1.46, 34.01], [-2.28, 6.29, 31.73], [-2.7, -0.3, 30.33], [-13.33, -4.16, 42.9], [-1.79, 3.91, 41.43], [-13.95, -1.69, 39.15], [-2.41, 6.37, 37.69], [-1.74, 3.92, 35.48], [-13.91, -1.7, 34.02], [-13.29, -4.18, 31.79], [-1.69, 3.83, 30.17]], "largest_force_eV_per_A": 0.033}, "notes_on_the_results": {"warnings": ["KHoS₂'s bare levels, and so the dipole, are those of its partly filled plane, and may be far from a real surface's. So may the line-up, where the crystals hardly bond.", "Sb has few states at its Fermi level, which its faces, strain or doping can therefore move, and it's calculated without spin–orbit coupling."]}, "run_times": ["structure search with the learned potential PET-MAD and D3 (152 atoms): 258 s on 16 vCPUs (AMD EPYC).", "r²SCAN+rVV10 potentials and edges of a bulk crystal in our DFT code (4 atoms): 6 s on 16 vCPUs (AMD EPYC).", "HSE06 band edges of a bulk crystal in our DFT code (4 atoms): 18 s on 16 vCPUs (AMD EPYC).", "r²SCAN+rVV10 relaxation of a slab in our DFT code, 3 runs (56 to 152 atoms): 98 to 1,060 s each on 16 vCPUs (Intel Xeon).", "r²SCAN+rVV10 single point of a slab in our DFT code, 2 runs (96 to 152 atoms): 256 to 1,085 s each on 60 vCPUs (Intel Xeon).", "r²SCAN+rVV10 single point of a slab in our DFT code (56 atoms): 224 s on 16 vCPUs (Intel Xeon)."]}